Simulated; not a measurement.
{"property": "how strain changes a point defect's energies", "host": "crystalline InGaZnO4 with Ga and Zn ordered", "formula": "InGaZnO4", "defect": "W on a site of In paired with a vacancy of In", "symbol": "W_In–v_In", "method": "Plane-wave PAW DFT, in a supercell of 168 sites with one k-point away from Γ, Gaussian smearing of 0.01 eV and no symmetry, at 0 K and without vibrations, dispersion or spin–orbit coupling. Each charge starts from its own lowest site, structure and spin, which a search of many sites, rebonded shapes and random moves had found in r²SCAN and HSE06, without strain and with an older build. HSE06 relaxed the atoms to 0.005 eV/Å without strain, and to 0.01 at each strain of the series. DD-r²SCAN and r²SCAN each moved the atoms again, without strain. Each method has its own lattice and elastic constants, and its cutoff's middle is 510 eV in HSE06, 570 eV in DD-r²SCAN and 570 eV in r²SCAN. DD-r²SCAN is a dielectric-dependent global hybrid on r²SCAN, whose 24.7% of exact exchange is the inverse of r²SCAN's optical permittivity. Each relaxed cell was searched for lower electronic states, with an open shell's net spin held. A strained one starts from the unstrained structure and magnetic order, so another form may come lower under strain. Dipoles come from the stress less the perfect supercell's, averaged over the defect's own symmetry. Charged formation energies have Kumagai and Oba's correction, with r²SCAN's static permittivity and its slope in the strain. Their dipoles take the band edge's own slope, in place of the program's estimated offset.", "known_error": "Against measurements, and as a share of their mean size, HSE06 missed the volumes of 12 dopants in Si, Ge, GaAs and diamond by 20% on average, the pressure shifts of 16 levels in Si, Ge, GaAs and InP by 19%, and the traceless dipoles of 6 defects in Si and diamond by 26%, with every clear sign right. Most of those levels' shifts are largely the band's own. No other host was checked, and so no oxide or nitride.", "definitions": "Strain and stress are positive in tension. The conventional cell's a lies along x and its b in the plane of x and y, and tensors are listed as xx, yy, zz, yz, xz and xy. The elastic dipole is minus the formation energy's slope in the strain, with the atoms' chemical potentials fixed. The relaxation volume is that energy's slope in the pressure, where 1 Å³ is 6.24 meV/GPa. It's the crystal's change of volume at a fixed number of sites. An atom's listed neighbours are only its nearest, and may leave out bonds that are over about a tenth longer. So these volumes and the series leave out the new site that a vacancy's atom may take elsewhere, which its formation volume and enthalpy would include. A charged defect's values depend on where its electrons go, and have the Fermi level tied to the valence band's top unless they name the conduction band. Where a strain splits either edge, dipoles and slopes take its mean, while the series takes the highest valence state and the lowest conduction one. Under biaxial strain the crystal is a film on the named plane with a free face, and under uniaxial stress a bar along the named direction with free sides, both by linear elasticity. The values hold only for the printed form and its copies under the host's symmetry. Any form on an unlike site or along an unlike bond wasn't strained, though it can lie close in energy and have slopes of the other sign.", "notes": ["By the search it can also take the charge +2, at which it wasn't strained.", "All the methods share a supercell and k-point that needn't have the host's symmetry. Where an unpaired electron has nearly equal orbitals to choose from, that can pick one or turn the dipole."], "host_crystal": {"space_group": "P2/m", "a_b_c_Å": {"HSE06": [5.751, 3.292, 8.862], "DD-r²SCAN": [5.718, 3.272, 8.774], "r²SCAN": [5.758, 3.296, 8.828]}, "β_in_HSE06_degrees": 103.1, "volume_per_atom_Å3": {"HSE06": 11.67, "DD-r²SCAN": 11.42, "r²SCAN": 11.65}, "bulk_modulus_GPa": {"HSE06": 171, "DD-r²SCAN": 189, "r²SCAN": 176}, "elastic_constants_in_HSE06_GPa": {"C11": 278, "C12": 146, "C13": 133, "C15": 8, "C22": 283, "C23": 132, "C25": -10, "C33": 206, "C35": 2, "C44": 73, "C46": -11, "C55": 71, "C66": 66}, "band_gap_eV": {"HSE06": 3.03, "DD-r²SCAN": 4.2, "r²SCAN": 1.79}, "gap_under_pressure_meV_per_GPa": {"HSE06": 23.1, "DD-r²SCAN": 23.0, "r²SCAN": 19.7}, "dipole_to_add_per_unit_charge_for_the_conduction_band_in_HSE06_eV": [6.1, 8.3, 1.0, 0.0, 0.0, 0.0]}, "states": [{"charge": 1, "net_spin_μB": 1, "structure_in_HSE06": {"point_group_within_0.04_Å": "1", "in_words": "One W has 6 O at 1.80 to 2.18 Å, and lies on a site of In, which in the perfect crystal has 6 neighbours at a mean 2.19 Å. A site of In, which in the perfect crystal has 6 neighbours at a mean 2.19 Å, is empty, with 6 O at 2.36 to 2.50 Å from its middle. The host's other largest moves are O by 0.44 Å and O by 0.43 Å. The largest moments, in μB, are 0.88 on O.", "nearest_atoms_Å": ["W 1.38 0.80 0.02", "O 0.00 0.92 1.16", "O 0.83 -0.51 -1.09", "O 2.38 -0.52 1.00", "O 0.66 2.27 -1.02", "O 2.40 2.32 0.93", "O 3.25 0.87 -1.10", "O -2.41 0.99 -1.18", "O -0.29 -2.56 1.11", "O -3.47 -0.80 1.11", "O -2.46 -2.60 -1.25"]}, "Bader_charges_and_volumes_in_HSE06": "W +3.21 e and 8.8 Å³; the perfect host's Ga +1.99 e and 8.0 Å³; the perfect host's In +1.98 e and 11.6 Å³; the perfect host's O -1.33 e and 13.1 Å³; the perfect host's Zn +1.35 e and 9.8 Å³", "elastic_dipole_eV": {"HSE06": [-3.4, -6.0, 10.4, -1.1, 2.4, 0.8], "DD-r²SCAN": [-3.9, -6.5, 10.5, -1.0, 2.3, 1.0], "r²SCAN": [-4.8, -8.6, 6.4, -1.1, 2.3, 0.8]}, "relaxation_volume_Å3": {"HSE06": 3.0, "DD-r²SCAN": 2.1, "r²SCAN": -0.5}, "relaxation_volume_with_the_Fermi_level_at_the_conduction_band_Å3": {"HSE06": 6.7, "DD-r²SCAN": 5.8, "r²SCAN": 2.7}, "slopes_of_the_formation_energy": {"meV_per_%_of_biaxial_strain": {"(0 0 1)": {"HSE06": 226, "DD-r²SCAN": 231, "r²SCAN": 211}}, "meV_per_%_of_strain_under_uniaxial_stress": {"[1 0 0]": {"HSE06": 65, "DD-r²SCAN": 62, "r²SCAN": 48}}}}, {"charge": 0, "net_spin_μB": 0, "structure_in_HSE06": {"point_group_within_0.1_Å": "1", "in_words": "One W has 6 O at 1.80 to 2.18 Å, and lies on a site of In, which in the perfect crystal has 6 neighbours at a mean 2.19 Å. A site of In, which in the perfect crystal has 6 neighbours at a mean 2.19 Å, is empty, with 6 O at 2.38 to 2.51 Å from its middle. The host's other largest moves are O by 0.45 Å and O by 0.44 Å.", "nearest_atoms_Å": ["W 1.39 0.80 0.03", "O 0.00 0.92 1.16", "O 0.83 -0.51 -1.09", "O 2.38 -0.52 1.00", "O 0.66 2.27 -1.03", "O 2.40 2.32 0.93", "O 3.25 0.87 -1.10", "O -0.28 -2.57 1.11", "O -3.53 -0.80 1.06", "O -2.42 1.03 -1.22", "O -2.48 -2.65 -1.28"]}, "Bader_charges_and_volumes_in_HSE06": "W +3.20 e and 8.8 Å³", "elastic_dipole_eV": {"HSE06": [-3.7, -6.4, 6.2, -1.3, 1.8, 0.7], "DD-r²SCAN": [-4.4, -7.2, 6.2, -1.2, 1.8, 0.8], "r²SCAN": [-4.9, -7.5, 4.8, -1.1, 1.6, 0.8]}, "relaxation_volume_Å3": {"HSE06": 0.8, "DD-r²SCAN": 0.1, "r²SCAN": -1.0}, "slopes_of_the_formation_energy": {"meV_per_%_of_biaxial_strain": {"(0 0 1)": {"HSE06": 180, "DD-r²SCAN": 192, "r²SCAN": 182}}, "meV_per_%_of_strain_under_uniaxial_stress": {"[1 0 0]": {"HSE06": 48, "DD-r²SCAN": 47, "r²SCAN": 45}}}}, {"charge": -1, "net_spin_μB": 1, "structure_in_HSE06": {"point_group_within_0.04_Å": "1", "in_words": "One W has 6 O at 1.80 to 2.16 Å, and lies on a site of In, which in the perfect crystal has 6 neighbours at a mean 2.19 Å. A site of In, which in the perfect crystal has 6 neighbours at a mean 2.19 Å, is empty, with 6 O at 2.40 to 2.54 Å from its middle. The host's other largest moves are O by 0.44 Å and O by 0.40 Å. The largest moments, in μB, are 0.78 on W.", "nearest_atoms_Å": ["W 1.41 0.81 0.01", "O 0.82 -0.52 -1.06", "O -0.12 1.05 1.16", "O 2.40 -0.65 1.02", "O 0.55 2.35 -0.99", "O 2.40 2.31 0.94", "O 3.27 0.85 -1.08", "O -0.30 -2.59 1.16", "O -3.56 -0.81 1.09", "O -2.48 1.04 -1.21", "O -2.50 -2.66 -1.25"]}, "Bader_charges_and_volumes_in_HSE06": "W +2.87 e and 10.0 Å³", "elastic_dipole_eV": {"HSE06": [-3.8, -5.4, -0.4, -0.7, 2.1, 0.0], "DD-r²SCAN": [-4.3, -6.0, -0.3, -0.7, 2.1, -0.1], "r²SCAN": [-4.8, -6.6, -1.7, -0.6, 2.2, -0.1]}, "relaxation_volume_Å3": {"HSE06": -2.3, "DD-r²SCAN": -2.3, "r²SCAN": -3.5}, "relaxation_volume_with_the_Fermi_level_at_the_conduction_band_Å3": {"HSE06": -6.0, "DD-r²SCAN": -6.0, "r²SCAN": -6.7}, "slopes_of_the_formation_energy": {"meV_per_%_of_biaxial_strain": {"(0 0 1)": {"HSE06": 85, "DD-r²SCAN": 99, "r²SCAN": 91}}, "meV_per_%_of_strain_under_uniaxial_stress": {"[1 0 0]": {"HSE06": 22, "DD-r²SCAN": 24, "r²SCAN": 22}}}}], "levels": [{"transition": "(+1/0)", "above_the_valence_band_eV": {"HSE06": 0.87, "DD-r²SCAN": 1.51, "r²SCAN": 0.07}, "growth_of_its_distance_from_the_valence_band_meV_per_GPa": {"HSE06": -14, "DD-r²SCAN": -13, "r²SCAN": -3}, "growth_of_its_distance_from_the_conduction_band_meV_per_GPa": {"HSE06": 37, "DD-r²SCAN": 36, "r²SCAN": 23}}, {"transition": "(0/-1)", "notes": ["In r²SCAN it lies outside the gap."], "above_the_valence_band_eV": {"HSE06": 2.96, "DD-r²SCAN": 3.32, "r²SCAN": 2.13}, "growth_of_its_distance_from_the_valence_band_meV_per_GPa": {"HSE06": -19, "DD-r²SCAN": -15, "r²SCAN": -16}, "growth_of_its_distance_from_the_conduction_band_meV_per_GPa": {"HSE06": 42, "DD-r²SCAN": 38, "r²SCAN": 36}}], "agreement_of_the_methods": "Each of the defect's volumes and slopes has 3 methods. Of the 15 that aren't close to zero, they differ on the sign of 2 (the volume of the charge +1 and the volume of the charge 0), and their range is a median 21% of the largest size. They agree on the order of the charges' volumes.", "series_in_HSE06": {"hydrostatic_pressure": {"volume_change_%": [-1.5, 0.0, 1.5], "pressure_GPa": [2.68, 0.0, -2.45], "band_gap_eV": [3.092, 3.032, 2.974], "charge_+1": {"change_in_formation_energy_meV": [38, 0, -57], "the_same_at_the_conduction_band_meV": [98, 0, -116], "mean_distance_from_W_to_its_4_nearest_O_Å": [1.865, 1.867, 1.868], "mean_distance_from_an_empty_site_of_In_to_its_neighbours_Å": [2.392, 2.419, 2.445]}, "charge_0": {"change_in_formation_energy_meV": [4, 0, -21], "mean_distance_from_W_to_its_4_nearest_O_Å": [1.864, 1.866, 1.868], "mean_distance_from_an_empty_site_of_In_to_its_neighbours_Å": [2.42, 2.445, 2.468]}, "charge_-1": {"change_in_formation_energy_meV": [-43, 0, 30], "mean_distance_from_W_to_its_2_nearest_O_Å": [1.864, 1.866, 1.867], "mean_distance_from_an_empty_site_of_In_to_its_neighbours_Å": [2.437, 2.462, 2.485]}, "(+1/0)_above_the_valence_band_eV": [0.836, 0.871, 0.907], "(0/-1)_above_the_valence_band_eV": [2.912, 2.959, 3.01], "notes": ["At +1.5%, (0/-1) lies in the conduction band, so the charge -1 isn't stable in the gap there, though the supercell holds it."]}, "biaxial_strain_on_(0 0 1)": {"strain_%": [-2.0, -1.0, 0.0, 1.0, 2.0], "stress_GPa": [-5.47, -2.64, 0.0, 2.47, 4.77], "volume_change_per_unit_strain": 0.71, "band_gap_eV": [3.303, 3.166, 3.032, 2.904, 2.783], "rise_of_the_valence_top_beyond_its_mean_slope_meV": [0, 0, 0, -1, -5], "charge_+1": {"change_in_formation_energy_meV": [-511, -238, 0, 210, 390], "the_same_at_the_conduction_band_meV": [-241, -105, 0, 82, 141], "mean_distance_from_W_to_its_4_nearest_O_Å": [1.862, 1.865, 1.867, 1.867, 1.867], "mean_distance_from_an_empty_site_of_In_to_its_neighbours_Å": [2.363, 2.393, 2.419, 2.442, 2.462]}, "charge_0": {"change_in_formation_energy_meV": [-434, -198, 0, 165, 300], "mean_distance_from_W_to_its_4_nearest_O_Å": [1.862, 1.864, 1.866, 1.867, 1.867], "mean_distance_from_an_empty_site_of_In_to_its_neighbours_Å": [2.385, 2.417, 2.445, 2.47, 2.492]}, "charge_-1": {"change_in_formation_energy_meV": [-248, -105, 0, 74, 126], "mean_distance_from_W_to_its_2_nearest_O_Å": [1.862, 1.864, 1.866, 1.866, 1.868], "mean_distance_from_an_empty_site_of_In_to_its_neighbours_Å": [2.408, 2.436, 2.462, 2.485, 2.505]}, "(+1/0)_above_the_valence_band_eV": [0.948, 0.912, 0.871, 0.826, 0.78], "(0/-1)_above_the_valence_band_eV": [3.145, 3.052, 2.959, 2.869, 2.785], "notes": ["At +2%, (0/-1) lies in the conduction band, so the charge -1 isn't stable in the gap there, though the supercell holds it."]}, "uniaxial_stress_along_[1 0 0]": {"strain_%": [-1.0, 0.0, 1.0], "stress_GPa": [-1.73, 0.0, 1.7], "volume_change_per_unit_strain": 0.24, "band_gap_eV": [3.063, 3.032, 3.002], "charge_+1": {"change_in_formation_energy_meV": [-70, 0, 60], "the_same_at_the_conduction_band_meV": [-40, 0, 30], "mean_distance_from_W_to_its_4_nearest_O_Å": [1.866, 1.867, 1.867], "mean_distance_from_an_empty_site_of_In_to_its_neighbours_Å": [2.409, 2.419, 2.43]}, "charge_0": {"change_in_formation_energy_meV": [-53, 0, 42], "mean_distance_from_W_to_its_4_nearest_O_Å": [1.866, 1.866, 1.866], "mean_distance_from_an_empty_site_of_In_to_its_neighbours_Å": [2.434, 2.445, 2.456]}, "charge_-1": {"change_in_formation_energy_meV": [-28, 0, 19], "mean_distance_from_W_to_its_2_nearest_O_Å": [1.864, 1.866, 1.867], "mean_distance_from_an_empty_site_of_In_to_its_neighbours_Å": [2.452, 2.462, 2.472]}, "(+1/0)_above_the_valence_band_eV": [0.888, 0.871, 0.853], "(0/-1)_above_the_valence_band_eV": [2.984, 2.959, 2.935]}}, "run_times": ["HSE06 relaxation and search for lower states of the perfect supercell, in the DFT code (168 atoms): 39 s on one H100.", "HSE06 relaxation and search for lower states, in the DFT code (167 atoms): 48 s on one H100.", "HSE06 relaxations and searches for lower states under strain of the perfect supercell, in the DFT code, 3 runs (168 atoms): 62 to 110 s each on one H200.", "HSE06 relaxations and searches for lower states under strain, in the DFT code, 3 runs (167 atoms): 210 to 295 s each on one H200.", "HSE06 relaxation and search for lower states, in the DFT code, 2 runs (167 atoms): 34 to 44 s each on one H200.", "DD-r²SCAN relaxation and search for lower states of the perfect supercell, in the DFT code (168 atoms): 48 s on one H200.", "DD-r²SCAN relaxation and search for lower states, in the DFT code, 3 runs (167 atoms): 55 to 74 s each on one H200.", "r²SCAN relaxation and search for lower states of the perfect supercell, in the DFT code (168 atoms): 88 s on 16 vCPUs (AMD EPYC).", "r²SCAN relaxation and search for lower states, in the DFT code, 3 runs (167 atoms): 160 to 338 s each on 16 vCPUs (AMD EPYC)."]}